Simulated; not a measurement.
{"formula": "Ca3SmSb3", "space_group": "Cc", "property": "Bader charges", "method": {"name": "r²SCAN+rVV10, with Bader's analysis of the density", "program": "our DFT code", "known_error": "In our tests on ten compounds of lanthanides with 4f in the core, our DFT code's charge on the lanthanide was 0.03 to 0.08 e higher than VASP's, and no other element's differed by more."}, "notes": ["A Bader charge is not an oxidation state: in a salt it's usually smaller, and in an alloy it also counts how the atoms share the space.", "Our own script averages the atoms' charges, and gives any maximum of the density on a bond between two like atoms of a non-metal or metalloid to those atoms.", "The values leave out spin–orbit coupling.", "The remaining notes are on the crystal's structure and ground state.", "Sm is calculated as trivalent, with its 4f electrons held in the core, so their moment and levels are left out. Its PAW file is pslibrary's, regenerated with an added f projector that was set by agreement with VASP.", "Sm's empty 4f level may really lie below the conduction band, and narrow the gap.", "Without spin–orbit coupling, a narrow gap in r²SCAN+rVV10 of a compound of Sb, Te, Hg or Tl can be too wide as well as too narrow.", "With spin–orbit coupling a gap in r²SCAN+rVV10 is usually too narrow, so it needn't be nearer the real one than the gap without.", "The ground state's values with spin–orbit coupling are our DFT code's without it, plus the changes that VASP finds in r²SCAN, since our DFT code can't add it with our PAW files that hold 4f electrons in the core."], "caution": "The crystal's structure or ground state is in some doubt; see the notes after the results.", "values": {"mean_charges_e": {"Ca": 1.38, "Sm": 1.55, "Sb": -1.9}, "mean_basin_volumes_Å3": {"Ca": 15.2, "Sm": 21.4, "Sb": 47.3}}, "structure": {"cell": {"a": 9.426, "b": 13.261, "c": 8.18, "beta": 125.12}, "sites": [["Ca", "4a", 0, 0.0007, 0], ["Ca", "4a", 0.101, 0.2484, 0.2128], ["Ca", "4a", 0.3143, 0.1794, 0.8488], ["Sm", "4a", 0.0683, 0.4277, 0.854], ["Sb", "4a", 0.2439, 0.3784, 0.605], ["Sb", "4a", 0.3138, 0.0614, 0.4808], ["Sb", "4a", 0.4291, 0.311, 0.2253]], "relaxed_in": "r²SCAN+rVV10", "starting_structure": "a guess, made by putting other elements into another crystal's structure, and relaxing or resizing it with learned potentials"}, "ground_state": {"method": "r²SCAN+rVV10", "program": "our DFT code", "energy_above_hull_meV_per_atom": 0, "magnetic_order_without_4f_moments": "none"}, "notes_on_the_results": {"notes": ["The remaining notes are on the crystal's structure and ground state.", "The ground state's band edges weren't searched for again with spin–orbit coupling, so its gap with that may be too wide."]}, "run_times": {"this_property": ["Our DFT code, r²SCAN+rVV10 single point with Bader charges (14 atoms, 96 k-points): 35 s on 16 vCPUs (Intel Xeon)."]}}